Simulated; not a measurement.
{"series": "Reactions of RhCl(PF3)2 in the gas: insertion at Rh–Cl", "what_changes": "the other molecule", "about": "These values are gathered from the members' own records, and the series may have further members that aren't given here. A pair of members is compared in the methods that have both. The methods disagree on it if two put it in opposite orders, each by more than any stated margin, and it's otherwise too close to tell if one is within that margin. Signs are counted likewise. A percentage is null where the mean size is within the margin. Agreement between methods doesn't show that they're right.", "quantities": [{"quantity": "the reaction's enthalpy at 298 K, in kJ/mol", "methods_and_checks": ["Single points in def2-TZVPD in PySCF, on ωB97X-D3(BJ) structures (or in a few cases ωB97X-V's) that the learned potential OrbMol-v2 proposed, with harmonic thermal terms. Each is one reaction of free molecules in the gas, which was listed by rule, and the pair may react faster in another way. Against measurements on small molecules, ωB97M-V missed three of our five marks. Its reaction enthalpies are off by 7 kJ/mol on average (8%) in 27 cases with no transition metal, which passed, and by 20 (24%) in 14 with one, which missed. Its 16 rates of abstraction are off threefold on average, which passed. Its 12 other rates are off twentyfold, and their changes between like cases by 106%, which missed. The worst are its only two of transition metals: Ti(NMe2)4 with NH3 is ten million times too slow, for no known reason, and Fe(CO)4 with H2, which changes spin, 20,000 times too fast. Its 20 activation energies are off by 7 kJ/mol (42%), which missed. In that order CCSD(T), which lacks that Ti case, is off by 6%, 16%, elevenfold, eightfold and 21%. Four more cases have no calculated rate. Nearly all the rates are of silanes and germanes, and none is of Mo, W, Ru, Rh or Ir, nor of an exchange between centres, a silylation, an addition to an oxo or a transfer of O."], "members": [{"member": "RhCl(PF3)2 + SiCl2 → Rh(SiCl3)(PF3)2", "note": "Its own record has doubts.", "ωB97M-V": -223.4, "PW6B95-D3(BJ)": -228.8, "PBE0-D3(BJ)": -238.7, "r²SCAN-D4": -235.0}, {"member": "RhCl(PF3)2 + SiF2 → Rh(SiClF2)(PF3)2", "note": "Its own record has doubts.", "ωB97M-V": -209.6, "PW6B95-D3(BJ)": -216.8, "PBE0-D3(BJ)": -226.3, "r²SCAN-D4": -228.2}, {"member": "RhCl(PF3)2 + SiH2 → Rh(SiH2Cl)(PF3)2", "note": "Its own record has doubts.", "ωB97M-V": -283.6, "PW6B95-D3(BJ)": -295.6, "PBE0-D3(BJ)": -302.7, "r²SCAN-D4": -303.6}], "agreement": {"margin": 4.0, "all methods": {"on_each_member's_sign": {"agree": 3, "disagree": 0}, "on_each_pair's_order": {"agree": 3, "disagree": 0}}, "PW6B95-D3(BJ) against ωB97M-V": {"on_each_member's_sign": {"agree": 3, "disagree": 0}, "on_each_pair's_order": {"agree": 3, "disagree": 0}, "mean_difference": -8.2, "mean_absolute_difference_as_percent_of_the_mean_size": 3.4, "mean_absolute_difference_in_changes_between_members_as_percent_of_their_mean_size": 8.9}, "PBE0-D3(BJ) against ωB97M-V": {"on_each_member's_sign": {"agree": 3, "disagree": 0}, "on_each_pair's_order": {"agree": 3, "disagree": 0}, "mean_difference": -17.0, "mean_absolute_difference_as_percent_of_the_mean_size": 7.1, "mean_absolute_difference_in_changes_between_members_as_percent_of_their_mean_size": 5.1}, "r²SCAN-D4 against ωB97M-V": {"on_each_member's_sign": {"agree": 3, "disagree": 0}, "on_each_pair's_order": {"agree": 3, "disagree": 0}, "mean_difference": -16.7, "mean_absolute_difference_as_percent_of_the_mean_size": 7.0, "mean_absolute_difference_in_changes_between_members_as_percent_of_their_mean_size": 11.4}}}]}